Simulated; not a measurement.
{"series": "Pairs of Fe on a site of Ga with a defect between the sites in β-Ga2O3, at the charge +2", "what_changes": "the partner", "about": "These values are gathered from the members' own records, and the series may have further members that aren't given here. A pair of members is compared in the methods that have both. The methods disagree on it if two put it in opposite orders, each by more than any stated margin, and it's otherwise too close to tell if one is within that margin. Signs are counted likewise. A percentage is null where the mean size is within the margin. Agreement between methods doesn't show that they're right.", "quantities": [{"quantity": "the relaxation volume with the Fermi level tied to the conduction band's edge, in Å³", "methods_and_checks": ["Plane-wave PAW DFT, from supercells' stresses, with each method on its own lattice. Against measurements, and as a share of their mean size, HSE06 missed the volumes of 12 dopants in Si, Ge, GaAs and diamond by 20% on average, the pressure shifts of 16 levels in Si, Ge, GaAs and InP by 19%, and the traceless dipoles of 6 defects in Si and diamond by 26%, with every clear sign right. Most of those levels' shifts are largely the band's own. No other host was checked, and so no oxide or nitride."], "members": [{"member": "an interstitial H", "note": "In the search this pair lay above its separated parts at every Fermi level, so it isn't bound, and would last only while they can't move.", "HSE06": 17.4, "DD-r²SCAN": 16.9, "r²SCAN": 16.7}, {"member": "an interstitial Li", "note": "In the search this pair lay above its separated parts at every Fermi level, so it isn't bound, and would last only while they can't move.", "HSE06": 20.0, "DD-r²SCAN": 19.8, "r²SCAN": 19.9}], "agreement": {"margin": 0.7, "all methods": {"on_each_member's_sign": {"agree": 2, "disagree": 0}, "on_each_pair's_order": {"agree": 1, "disagree": 0}}, "DD-r²SCAN against HSE06": {"on_each_member's_sign": {"agree": 2, "disagree": 0}, "on_each_pair's_order": {"agree": 1, "disagree": 0}, "mean_difference": -0.35, "mean_absolute_difference_as_percent_of_the_mean_size": 1.9, "mean_absolute_difference_in_changes_between_members_as_percent_of_their_mean_size": 11.5}, "r²SCAN against HSE06": {"on_each_member's_sign": {"agree": 2, "disagree": 0}, "on_each_pair's_order": {"agree": 1, "disagree": 0}, "mean_difference": -0.4, "mean_absolute_difference_as_percent_of_the_mean_size": 2.1, "mean_absolute_difference_in_changes_between_members_as_percent_of_their_mean_size": 23.1}}}]}